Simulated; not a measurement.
{"film": "amorphous In–Mg oxide (In:Mg = 5:1)", "defect": "an oxygen vacancy", "series": "Oxygen vacancies in amorphous In–Mg oxide (In:Mg = 5:1), from site to site", "method": "Plane-wave PAW DFT in our DFT code, at the one k-point (¼, ¼, ¼) and at the film's own fixed lattice. r²SCAN found the structures, with the middle of a smooth cutoff at 330 eV in the searches and then at 540 eV. HSE06, DD-PBE0 and HISS are single points at those structures, at 510 eV. DD-PBE0 has 1/ε∞ = 0.254 of exact exchange, by the film's calculated ε∞, and HISS is a double range-separated hybrid. An even number of electrons was relaxed without spin, and then tested for a lower magnetic state in r²SCAN, but in the hybrids only at saddles with a narrow gap. \"HSE06, relaxed\" is no single point, but has each structure converged again in HSE06. At each charge DFT relaxed starting structures about the site, and for a full shell that stayed there a learned potential proposed more. The lowest form at the site was taken, which needn't be the lowest in the cell. Where hops were searched, it then settled, step by step, into any lower minimum that it reaches with its electrons kept, either over less than 0.2 eV or, if that minimum is no hop away, by a way no higher than its lowest hop. Values are for the settled form unless they say otherwise. A vacancy lies at that O site of the perfect film which is left over when all O are matched to those by the least movement, so it can move while trapped electrons stay on some of the same metals. An ionised one often settles at another site, and its main level then includes that move. Annealing, which wasn't done, would let an ionised one find lower sites and the glass close up further about it, and so raise its levels. Where no other start held two electrons, some moved metals or an O by 1 to 3 Å to make room for them, and how fast such a form arises is unknown. A hop moves an O or H by over 1.5 Å to another site, or changes what an H is bonded to. It keeps any trapped electrons at every minimum and saddle on its way, and in r²SCAN has a barrier back of at least 0.15 eV. Its barrier is r²SCAN's highest saddle over the start, with no zero-point energy or correction for images. Where it has several, those within 0.1 eV of that one were tested too, and some lower ones, as where its prefactor is large. Its rate adds the waiting time over any of them that lengthens the wait by a quarter or more in some method. An untested one may still be the slowest. A rate is along that one way, and counts no time in any minimum but the start. A hop's end may fall further. A single hop may be undone, so these aren't the activation energies of diffusion. Climbing-image nudged elastic bands (NEBs) ran towards the likeliest neighbouring minima. A saddle was sought at each hump, and any that converged was relaxed down both sides, until saddles, or NEBs with no hump, joined the two ends, or a few rounds had run. The lowest hops found are given, with each sort of end in turn. Rates are from harmonic transition-state theory with quantum modes and no thermal expansion, times Skodje and Truhlar's tunnelling factor for a parabolic barrier. A prefactor is one saddle's rate divided by exp(−barrier/kT), so it includes the zero-point energy, which the barrier leaves out. Every method's rate has r²SCAN's prefactor, in which any other mode within 15 cm⁻¹ of zero counts as 15. The modes are the whole cell's, at the lower cutoff. Structures and charges are r²SCAN's. A metal counts as bonded to O and to H within 2.65 and 2.45 Å for In and 2.65 and 2.45 Å for Mg. A bond to O is broken or made if it passes that by 0.15 Å on both sides. Coordinates are in Å from the O, the vacant site, the H or the middle of two H.", "film's_making": "The film is modelled by 6 cubic and periodic cells of 145 atoms, with no surface and no hydrogen of their own. They're fully oxidised (In at +3, Mg at +2), so no cation dopes them, and they have no carriers. A learned potential cooled each from a melt, at 30 K/ps from 1,900 to 700 K, at no pressure. Its cations began mixed at random, and cells so small can't show whether they would separate. 2 more of this film's cells were dropped for beginning to crystallise. r²SCAN relaxed the cells to zero pressure, though a cube keeps a shear stress, mostly of 1 to 2 GPa, and aged them: it put a vacancy (neutral, and +2) or a proton at each O, or a hydride beside each metal atom, relaxed, undid that and relaxed again, and kept forms that were over 0.04 eV lower with no O–O or metal–metal bond. A wider search can still find lower ones. A sputtered or ALD film isn't made so, and its structure may differ.", "known_errors": "A random sample of defects was repeated, across some tens of amorphous oxides of In or Sn with various other cations. At the same structures, 55 r²SCAN barriers differed in VASP by 0.04 eV (root mean square; 5% of their mean). Against the RPA at the same structures, 227 barriers differed by 14% of their mean in r²SCAN, 8% in HSE06, 7% in DD-PBE0 and 18% in HISS (root mean squares). On average r²SCAN's were 7% lower, and HISS's 7% higher. The following tests are of the same methods in amorphous In–Ga–Zn oxides, and not in this film. At 34 sites r²SCAN's search was repeated with twice the effort and another seed. Of their 50 lowest barriers, 37 stayed within 0.05 eV. The rest moved by a median of 24%, and three several-fold, mostly as the defect began in another form. At the full cutoff and with opposite finite differences, 12 hops' r²SCAN prefactors moved by 0.08 of a decade (root mean square; 20%), but the harmonic approximation itself wasn't tested. Converged again in cells eight times as large, in r²SCAN at the lower cutoff, 61 barriers moved by 0.10 eV (root mean square; 12% of their mean), and most where the defect rearranges the film widely. Nine more had saddles whose filled level lay over r²SCAN's conduction edge or within 0.3 eV of it, and at least four of those ionised. Even with their electrons kept at the defect, the nine fell by 25% on average (17% in HSE06 at those structures), and two by over 75%. ", "lab_check": "Nothing that this method gives for defects in this film has been checked against measurements. Against six measured amorphous oxides with Sn or Mg, HSE06's gaps were on average 31% too narrow, and HISS's and DD-PBE0's 12 and 15% off (root mean squares). What follows is of the same method in oxides of In, Ga and Zn alone. We found no measured barrier or rate that is known to be this defect's, so these values are unchecked. Models of films' anneals and transistors' drift that were built on like calculations have missed their tests against measurements.", "cell": {"atoms": "In50 Mg10 O85", "side_Å": 12.32, "film's_density_g/cm³": 6.47}, "site": "cell 3, site 91 (In4), an O that was chosen at random, apart from its cell's others", "charges": [{"charge": "+2", "start": {"vacant_O_site_in_the_perfect_film,_which_isn't_the_chosen_one": {"its_metals_(and_how_many_O_each_has)": "In at 2.08 Å (6 O), In at 2.20 Å (6 O), In at 2.22 Å (6 O), In at 2.43 Å (6 O)", "Bader_charge_e": -1.32, "electron's_potential_energy_over_the_mean_at_O_eV": 0.71}}, "search": "30 relaxations at neighbouring places, 47 NEBs and 45 saddles", "hops": [{"hop": "the vacancy moves", "saddles_on_the_way": 3, "at_the_highest": "a rearrangement on the way", "film's_change": {"furthest_move": "O by 1.82 Å", "move_over_0.5_Å": "6 O and 1 Mg", "bonds_broken": "5 In–O and 2 Mg–O", "bonds_made": "7 In–O and 1 Mg–O"}, "saddle": {"its_unstable_mode_moves_most": "O", "moving_O's_metals": "In at 2.15 Å (5 O), In at 2.19 Å (5 O), In at 2.21 Å (6 O), In at 2.64 Å (7 O)", "atoms_within_3.5_Å_of_the_moving_O_xyz": "O 0.00 0.00 0.00; In 1.60 -1.15 0.85; In 1.17 0.74 -1.70; In -2.05 0.74 0.36; O 2.42 0.69 0.05; In 1.13 2.12 1.10; In -0.84 -2.19 -1.30; O -0.04 -2.59 0.91; O -2.42 -1.37 0.00; O -0.22 -0.39 -2.80; O -1.82 1.78 -1.42; O -1.04 2.41 1.29; In -1.68 -1.82 2.02; O -2.29 0.12 2.38", "imaginary_wavenumber_cm⁻¹": 127}, "end": {"metals_about_the_emptied_site": "In4Mg"}, "end_over_the_start_eV": {"r²SCAN": 0.29, "HSE06": 0.41, "DD-PBE0": 0.41, "HISS": 0.51, "HSE06, relaxed": 0.44}, "barrier_eV": {"r²SCAN": 0.51, "HSE06": 0.57, "DD-PBE0": 0.57, "HISS": 0.66, "HSE06, relaxed": 0.58}, "barrier's_range_across_methods": {"eV": 0.15, "percent_of_their_mean": 26}, "zero-point_change_eV": -0.02, "other_saddles_that_slow_it": [{"over_r²SCAN's_highest_eV": {"r²SCAN": -0.02, "HSE06": -0.01, "DD-PBE0": -0.01, "HISS": -0.02}, "imaginary_wavenumber_cm⁻¹": 129, "zero-point_change_eV": -0.03, "prefactor_THz": {"100 °C": 23.0, "250 °C": 21.0, "400 °C": 20.0}}, {"over_r²SCAN's_highest_eV": {"r²SCAN": -0.08, "HSE06": -0.09, "DD-PBE0": -0.09, "HISS": -0.11}, "imaginary_wavenumber_cm⁻¹": 60, "zero-point_change_eV": -0.01, "prefactor_THz": {"100 °C": 3.5, "250 °C": 3.4, "400 °C": 3.4}}], "rates": {"100 °C": {"prefactor_THz": 8.4, "log10_of_the_rate_per_second": {"r²SCAN": 6.0, "HSE06": 5.0, "DD-PBE0": 5.0, "HISS": 3.9, "HSE06, relaxed": 4.9}, "range_in_decades": 2.0}, "250 °C": {"prefactor_THz": 7.9, "log10_of_the_rate_per_second": {"r²SCAN": 7.8, "HSE06": 7.2, "DD-PBE0": 7.2, "HISS": 6.4, "HSE06, relaxed": 7.1}, "range_in_decades": 1.4}, "400 °C": {"prefactor_THz": 7.8, "log10_of_the_rate_per_second": {"r²SCAN": 8.8, "HSE06": 8.3, "DD-PBE0": 8.3, "HISS": 7.8, "HSE06, relaxed": 8.3}, "range_in_decades": 1.1}}, "notes": ["Its rates count the other saddles given too, while the barrier and the prefactor beside them are those of r²SCAN's highest alone. A height over it is from single points at both saddles, as the search left them, with spin tested only at a narrow gap. Relaxed HSE06 takes HSE06's."]}, {"hop": "the vacancy moves", "saddles_on_the_way": 4, "at_the_highest": "a rearrangement on the way", "film's_change": {"furthest_move": "O by 1.81 Å", "move_over_0.5_Å": "3 O", "bonds_broken": "5 In–O and 1 Mg–O", "bonds_made": "5 In–O"}, "saddle": {"its_unstable_mode_moves_most": "O", "moving_O's_metals": "In at 2.11 Å (5 O), In at 2.12 Å (6 O), In at 2.16 Å (5 O)", "atoms_within_3.5_Å_of_the_moving_O_xyz": "O 0.00 0.00 0.00; In -1.66 -0.17 1.29; In 2.12 -0.07 0.11; In 0.01 0.87 -1.98; O 1.98 2.09 -0.42; O 2.06 0.06 -2.07; In 0.27 -2.93 0.01; O -1.32 -2.29 1.32; O 2.00 -0.22 2.24; O -2.97 0.75 -0.05; In 0.40 3.00 0.57; O -0.71 2.70 -1.31; O -2.39 -1.94 -1.05; O 2.39 -2.29 -0.33; O -1.57 -0.05 -2.99; O -0.73 -0.36 3.31", "imaginary_wavenumber_cm⁻¹": 78}, "end": {"metals_about_the_emptied_site": "In4"}, "end_over_the_start_eV": {"r²SCAN": 0.49, "HSE06": 0.51, "DD-PBE0": 0.51, "HISS": 0.54, "HSE06, relaxed": 0.53}, "barrier_eV": {"r²SCAN": 0.65, "HSE06": 0.66, "DD-PBE0": 0.66, "HISS": 0.69, "HSE06, relaxed": 0.68}, "barrier's_range_across_methods": {"eV": 0.04, "percent_of_their_mean": 5}, "zero-point_change_eV": 0.0, "other_saddles_that_slow_it": [{"over_r²SCAN's_highest_eV": {"r²SCAN": -0.01, "HSE06": -0.02, "DD-PBE0": -0.02, "HISS": -0.03}, "imaginary_wavenumber_cm⁻¹": 66, "zero-point_change_eV": 0.01, "prefactor_THz": {"100 °C": 2.1, "250 °C": 2.3, "400 °C": 2.4}}], "rates": {"100 °C": {"prefactor_THz": 2.5, "log10_of_the_rate_per_second": {"r²SCAN": 3.3, "HSE06": 3.2, "DD-PBE0": 3.2, "HISS": 2.9, "HSE06, relaxed": 3.0}, "range_in_decades": 0.4}, "250 °C": {"prefactor_THz": 2.6, "log10_of_the_rate_per_second": {"r²SCAN": 5.9, "HSE06": 5.8, "DD-PBE0": 5.8, "HISS": 5.6, "HSE06, relaxed": 5.6}, "range_in_decades": 0.3}, "400 °C": {"prefactor_THz": 2.7, "log10_of_the_rate_per_second": {"r²SCAN": 7.3, "HSE06": 7.2, "DD-PBE0": 7.2, "HISS": 7.1, "HSE06, relaxed": 7.1}, "range_in_decades": 0.2}}, "notes": ["Its rates count the other saddle given too, while the barrier and the prefactor beside them are those of r²SCAN's highest alone. A height over it is from single points at both saddles, as the search left them, with spin tested only at a narrow gap. Relaxed HSE06 takes HSE06's."]}, {"hop": "the vacancy moves", "saddles_on_the_way": 3, "film's_change": {"furthest_move": "O by 1.97 Å", "move_over_0.5_Å": "8 O", "bonds_broken": "7 In–O", "bonds_made": "9 In–O"}, "saddle": {"its_unstable_mode_moves_most": "O", "moving_O's_metals": "In at 2.03 Å (5 O), In at 2.08 Å (6 O), In at 2.14 Å (6 O)", "atoms_within_3.5_Å_of_the_moving_O_xyz": "O 0.00 0.00 0.00; In -0.22 1.75 1.02; In -0.77 -0.56 -1.85; In 1.22 -1.75 0.23; O -0.75 -2.40 -0.17; O 1.71 1.37 1.63; O 1.40 -1.43 -1.93; O -1.64 1.40 -1.76; In -2.26 -1.77 1.24; O 0.04 3.21 -0.50; O 1.26 -1.97 2.33; In 3.18 1.00 0.25; O -0.72 1.12 3.08; Mg 0.09 2.38 -2.37; O -2.42 2.14 1.13", "imaginary_wavenumber_cm⁻¹": 100}, "end": {"metals_about_the_emptied_site": "In3Mg"}, "end_over_the_start_eV": {"r²SCAN": 0.97, "HSE06": 0.99, "DD-PBE0": 0.99, "HISS": 1.04, "HSE06, relaxed": 1.0}, "barrier_eV": {"r²SCAN": 1.24, "HSE06": 1.24, "DD-PBE0": 1.24, "HISS": 1.27, "HSE06, relaxed": 1.25}, "barrier's_range_across_methods": {"eV": 0.03, "percent_of_their_mean": 3}, "zero-point_change_eV": 0.0, "rates": {"100 °C": {"prefactor_THz": 1.8, "log10_of_the_rate_per_second": {"r²SCAN": -4.5, "HSE06": -4.5, "DD-PBE0": -4.5, "HISS": -4.9, "HSE06, relaxed": -4.6}, "range_in_decades": 0.5}, "250 °C": {"prefactor_THz": 1.8, "log10_of_the_rate_per_second": {"r²SCAN": 0.3, "HSE06": 0.3, "DD-PBE0": 0.3, "HISS": 0.0, "HSE06, relaxed": 0.2}, "range_in_decades": 0.3}, "400 °C": {"prefactor_THz": 1.9, "log10_of_the_rate_per_second": {"r²SCAN": 3.0, "HSE06": 3.0, "DD-PBE0": 3.0, "HISS": 2.7, "HSE06, relaxed": 2.9}, "range_in_decades": 0.3}}}]}, {"charge": "0", "start": {"vacant_O_site_in_the_perfect_film": {"its_metals_(and_how_many_O_each_has)": "In at 2.05 Å (4 O), In at 2.09 Å (6 O), In at 2.22 Å (6 O), In at 2.36 Å (6 O)", "Bader_charge_e": -1.26, "electron's_potential_energy_over_the_mean_at_O_eV": -0.49}, "trapped_electrons": {"of_the_highest_filled_level": "In with 4 O has 17% (and gains 0.52 e), In with 5 O has 11% (and gains 0.38 e)", "closest_of_those_metals": "In–In at 2.96 Å, against 3.44 in the perfect film"}}, "search": "14 relaxations at neighbouring places, 11 NEBs and 16 saddles", "ionising": "It can give electrons to the conduction band. In r²SCAN the lowest such way found has its top 0.12 eV over the start. That is only an upper bound, and has no rate, since the band lies well over its true edge at this k-point.", "hops": "None with a converged saddle and its electrons trapped all the way was found within about 3.5 eV, which doesn't show that there is none.", "notes": ["The search went on past any minimum in which its electrons stayed on the same two metals, or in the same lone pair of a Sn, Sb or Ge, and counted that as its own site."]}], "note_on_the_runs": "A run of rough relaxations has up to four, with the time of all and the steps of the longest.", "run_times": ["rough r²SCAN relaxations of a search, in our DFT code, 17 runs (144 atoms): 170 to 1,298 s each on 4 vCPUs (AMD EPYC, Intel Xeon).", "rough r²SCAN bands, with their saddles and descents, in our DFT code, 58 runs (144 atoms): 139 to 4,985 s each on 4 vCPUs (AMD EPYC, Intel Xeon).", "r²SCAN saddle search and single point, in our DFT code, 5 runs (144 atoms): 251 to 903 s each on 8 vCPUs (AMD EPYC, Intel Xeon).", "single points in HSE06, DD-PBE0, HISS, with the search for lower states, in our DFT code, 6 runs (144 atoms): 34 to 69 s each on one H100.", "HSE06 saddle search and single point, in our DFT code, 3 runs (144 atoms): 25 to 32 s each on one H100.", "r²SCAN relaxation and single point, in our DFT code, 3 runs (144 atoms): 346 to 398 s each on 8 vCPUs (Intel Xeon).", "HSE06 relaxation and single point, in our DFT code, 3 runs (144 atoms): 19 to 22 s each on one H100.", "the whole cell's rough r²SCAN force constants, by finite differences, in our DFT code, 7 runs (144 atoms): 132 to 210 s each on one H100.", "single points in r²SCAN, HSE06, DD-PBE0, HISS, with the search for lower states, in our DFT code, 5 runs (144 atoms): 36 to 53 s each on one H100."]}